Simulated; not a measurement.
{"material": "P4/nmm CuMnAs(100) on P-3m1 CaMg₂As₂(0001)", "family": "metals on semiconductors and insulators", "design": {"substrate": "CaMg2As2", "film": "CuMnAs", "fit": 1}, "method": "One abrupt interface between two stoichiometric slabs in vacuum, at 0 K, with the film strained to the substrate. Indices are on the axes of each space group's standard setting. Each crystal was relaxed beforehand in r²SCAN+rVV10 in VASP. The learned potential PET-MAD ranked its faces and endings, and with D3 chose the arrangement, and but for magnetic metals and some other magnets set the film's thinning and inner displacements and each slab's far face, which DFT holds as they are. r²SCAN+rVV10 in our DFT code (PAW, 480 eV, dipole correction) relaxed up to 6 Å on each side of the interface, and the same atoms of each slab alone, for up to three pairs of endings. The values are those of the pair with the highest work of separation less the cost of its two cuts, which is the potential's less what the bare slabs gain in DFT. Band edges are those of the unstrained bulk crystals in HSE06, plus any spin–orbit shift from r²SCAN in VASP, lined up by the atoms' potentials in each slab's middle, and followed to the interface along any field there.", "check_against_measurements": {"summary": "The barriers were compared with published measurements on 249 pairs, whatever face was measured and with a pair's two barriers related by its measured gap, and were 0.45 eV off for electrons and 0.53 for holes (root mean square), with the largest misses on wide gaps. Their differences between two substrates under one metal beat predicting none, though for electrons only narrowly without the gaps of over 5 eV, but those between two metals on one substrate didn't: they were 0.44 eV off against 0.38, though 70% of those measured at 0.2 eV or more had the right sign. The works were compared with those of 62 pairs, mostly from liquid drops on ceramics or glass and then raised by 28% (the median by which the solid metals' calculated surface energies exceed their liquids' measured surface tensions), and were 0.76 J/m² too high on average, most of all on nitrides, SiC and diamond, and their differences were worse than predicting none (1.04 against 0.54 J/m²). The dipole is unchecked. Where two metals' barriers were calculated to differ by 0.65 eV or more, the measured difference was typically a third of that, so a ranking of metals is the calculation's, and may not hold in real contacts. The 25 electron barriers that were calculated at 0.6 eV or less, with 1.5 eV or more for holes, were 0.5 eV too low on average. About a fifth of the library was added after this comparison: most of its magnets, ordered alloys and semimetals, every crystal of over 24 atoms, and those with Pr, Nd or a noble gas. Eleven electron barriers with those metals, seven of them Cr's, were then 0.77 eV off, or 0.43 without Cr on BN, which was 2.2 eV too low. Three more were stopped unfinished.", "properties": {"electron barrier": {"bar": "missed, with an error in a change of substrate of 0.63 eV, against a bar of 0.40 and 1.31 for predicting no change", "least_change_taken_as_resolved": "0.65 eV"}, "hole barrier": {"bar": "missed, with an error in a change of substrate of 0.80 eV, against a bar of 0.40 and 1.71 for predicting no change", "least_change_taken_as_resolved": "0.8 eV"}}, "failed": {"a barrier's change between two metals on one substrate": "an error of 0.44 eV, against a bar of 0.40 and 0.38 for predicting no change", "work of separation": "an error in a change of 1.04 J/m², against a bar of 0.45 and 0.54 for predicting no change"}}, "known_limit": "Against measurements of liquid metals on crystals with a gap, this method's works of separation did worse than predicting no change. They are those of ideal, clean faces, and can be many times the measured ones, above all on diamond, SiC and nitrides.", "warnings": ["r²SCAN often makes a magnetic metal's moments too large, as it may CuMnAs's.", "Nothing tests how far the two crystals would react in time, or whether this interface could be grown. Other faces, endings or oxygen contents can give very different values."], "caution": "Some of these results are doubtful; see the notes after them.", "substrate": {"formula": "CaMg2As2", "space_group": "P-3m1", "lattice_lengths_A": [4.335, 4.335, 7.099], "face": "(0001)", "cells_in_the_ending": 1, "outer_planes_before_relaxing": "Mg, As at 0.8 Å, Ca at 2.6 Å", "on_the_relaxed_bare_face": "each element's outermost atom lies at a depth of 0.0 Å for Mg, 0.6 Å for As and 2.5 Å for Ca", "hse06_gap_eV": 1.84, "r2scan_rvv10_gap_without_spin_orbit_coupling_eV": 1.64, "spin_orbit_coupling_included": true, "bare_ionisation_energy_eV": 3.95, "bare_electron_affinity_eV": 2.11}, "film": {"formula": "CuMnAs", "space_group": "P4/nmm", "lattice_lengths_A": [3.777, 3.777, 6.269], "face": "(100)", "cells_in_the_ending": 1, "outer_planes_before_relaxing": "CuMnAs, CuMnAs at 1.9 Å", "on_the_relaxed_bare_face": "each element's outermost atom lies at a depth of 0.0 Å for As, 0.3 Å for Cu and 0.4 Å for Mn", "space_group_note": "The group is that without the spins. The cell was relaxed in a magnetic order of lower symmetry.", "note": "The lattice lengths are the unstrained crystal's, and the bare levels the strained film's.", "bare_work_function_eV": 4.14}, "fit": "2 cells of CuMnAs(100) on 3 of CaMg₂As₂(0001), with [01-1] along [1-100], in 48.8 Å² and 87 atoms; the film is strained by +3.7% and −0.6% in the plane and −1.7% along its normal", "values": {"electron_barrier_eV": 0.74, "hole_barrier_eV": 1.1, "work_of_separation_J_per_m2": 1.18, "shortest_distance_across_A": 2.52, "interface_dipole_eV": 1.29}, "standard_errors": {}, "definitions": {"electron_barrier_eV": "The substrate's conduction edge less the Fermi level.", "hole_barrier_eV": "The Fermi level less the substrate's valence edge.", "work_of_separation_J_per_m2": "The energy to part the interface into two relaxed slabs, with the film still strained.", "shortest_distance_across_A": "The shortest distance between an atom of the substrate and one of the film.", "interface_dipole_eV": "How far joining raises the film's levels against the substrate's, from where a common vacuum level puts them."}, "search": ["the learned potential PET-MAD, with D3's dispersion, relaxed 32 placings, and has a work of separation of 1.67 J/m² for this one", "CaMg₂As₂ ends, before relaxing and in one cell of its face, in Mg, As at 0.8 Å, Ca at 2.6 Å", "CuMnAs ends, before relaxing and in one cell of its face, in CuMnAs, CuMnAs at 1.9 Å", "the potential has no spin, and was given Ti in place of Mn", "in the search, magnetic CuMnAs kept its bulk's structure throughout"], "other_endings": [], "bonding": "shortest distance across 2.52 Å (Cu–As, the film's atom first); contacts within 1.17 times their covalent radii and 0.7 Å of both atoms' shortest: Cu–As 2.0 per nm² at 2.52 Å, Mn–As 4.1 per nm² at 2.64–2.87 Å, As–Mg 4.1 per nm² at 2.66 Å, Cu–Mg 4.1 per nm² at 2.77–2.80 Å, Mn–Mg 4.1 per nm² at 2.90–3.11 Å", "magnetism": ["bulk CuMnAs is antiferromagnetic, with 4.0 µB on Mn, which came lowest from 8 collinear starts in VASP's r²SCAN before it was relaxed, by 18 meV for each magnetic atom; longer and non-collinear orders weren't tried, and the real crystal's may differ", "in our DFT code's spheres, which differ from VASP's, its magnetic atoms nearest the interface have 4.0 to 4.2 µB on Mn, against 4.1 µB on Mn at the bare face; inside the slab they have 4.0 µB on Mn", "CuMnAs's cells are counted as magnetic ones, and its slab's moments needn't cancel", "with spins started as in the bulk, the joined cell has −9.8 µB, and its parts −10.2"], "moments_of_the_structures_atoms_bohr_magnetons": [0.0, 0.0, 0.0, 0.0, 0.0, 0.0, 0.0, 0.0, 0.0, 0.0, 0.0, 0.0, 0.0, 0.02, 0.04, 0.0, 0.0, 0.0, 0.0, 0.0, 0.0, 0.0, 0.0, 0.0, 0.0, 0.0, 0.0, 0.0, -0.0, 0.0, 0.0, 0.0, 0.0, 0.0, 0.0, 0.0, 0.0, 0.0, 0.0, 0.0, -0.0, 0.0, 0.0, 0.02, -0.0, -4.2, -0.01, -0.07, 3.93, -0.01, -0.0, -4.0, -0.0, -0.02, 3.99, -0.01, 0.0, -3.99, 0.0, -0.01, 3.96, -0.01, 0.03, -4.18, 0.0, -0.04, -4.2, -0.01, -0.07, 3.94, -0.01, -0.0, -4.0, -0.0, -0.02, 3.99, -0.01, -0.01, -3.98, -0.0, -0.01, 3.95, -0.01, -0.01, -4.04, -0.03, -0.03], "structure": {"cell_A": [[0.0, 7.509, 0.0], [-6.503, -3.755, 0.0], [0.0, 0.0, 46.08]], "symbols": "Mg As Ca As Mg Mg As Ca As Mg Mg As Ca As Mg Mg As Ca As Mg Mg As Ca As Mg Mg As Ca As Mg Mg As Ca As Mg Mg As Ca As Mg Mg As Ca As Mg Mn Cu As Mn Cu As Mn Cu As Mn Cu As Mn Cu As Mn Cu As Mn Cu As Mn Cu As Mn Cu As Mn Cu As Mn Cu As Mn Cu As Mn Cu As Mn Cu As", "substrate_atoms": 45, "positions_from_the_learned_potential_A": [[-2.17, 1.26, 6.52], [-4.34, 2.51, 7.14], [-4.33, 0.0, 8.97], [-2.17, 1.25, 10.72], [-4.34, 2.5, 11.54], [-2.17, 1.25, 13.44], [-4.34, 2.5, 14.26], [-4.34, -0.0, 16.04], [-2.17, 1.25, 17.82], [-4.34, 2.5, 18.64], [-2.17, 1.25, 20.54], [-4.31, 2.49, 21.38], [-4.44, -0.08, 23.08], [-1.84, 1.21, 26.54], [-4.9, 2.74, 26.1], [-4.34, -2.5, 6.52], [-0.0, 2.51, 7.14], [-6.5, -3.75, 8.97], [-4.34, 5.01, 10.72], [0.0, 2.5, 11.54], [-4.34, -2.5, 13.44], [0.0, 2.5, 14.26], [0.0, 0.0, 16.04], [-4.34, -2.5, 17.82], [0.0, 2.5, 18.64], [-4.34, -2.5, 20.54], [-0.03, 2.49, 21.38], [-6.38, 3.72, 23.1], [-4.31, 5.01, 24.86], [-6.14, -0.96, 26.02], [-0.0, 5.01, 6.52], [-2.17, -1.25, 7.14], [-2.16, 3.76, 8.97], [-6.5, 1.25, 10.72], [-2.17, 6.26, 11.54], [0.0, 5.01, 13.44], [-2.17, 6.26, 14.26], [-2.17, 3.75, 16.04], [0.0, 5.01, 17.82], [-2.17, 6.26, 18.64], [0.0, 5.01, 20.54], [-2.17, -1.22, 21.38], [-2.19, 3.88, 23.1], [-6.5, 1.24, 24.69], [-2.09, 5.94, 26.0], [-6.3, -2.98, 39.56], [-5.77, 1.67, 39.56], [-5.01, -0.75, 39.56], [-3.63, 5.39, 37.71], [-0.9, 6.37, 37.71], [-4.92, 3.16, 37.71], [-6.3, -2.98, 35.85], [-5.77, 1.67, 35.85], [-5.01, -0.75, 35.85], [-3.63, 5.39, 34.0], [-0.9, 6.37, 34.0], [-4.92, 3.16, 34.0], [-6.3, -2.98, 32.14], [-5.77, 1.67, 32.14], [-5.01, -0.75, 32.14], [-3.63, 5.39, 30.28], [-0.9, 6.37, 30.28], [-4.92, 3.16, 30.28], [-6.3, -2.98, 28.43], [-5.77, 1.67, 28.43], [-5.01, -0.75, 28.43], [-3.04, 2.65, 39.56], [-2.52, -0.2, 39.56], [-1.76, 4.88, 39.56], [-0.38, 3.51, 37.71], [-4.15, 0.73, 37.71], [-1.66, 1.28, 37.71], [-3.04, 2.65, 35.85], [-2.52, -0.2, 35.85], [-1.76, 4.88, 35.85], [-0.38, 3.51, 34.0], [-4.15, 0.73, 34.0], [-1.66, 1.28, 34.0], [-3.04, 2.65, 32.14], [-2.52, -0.2, 32.14], [-1.76, 4.88, 32.14], [-0.38, 3.51, 30.28], [-4.15, 0.73, 30.28], [-1.66, 1.28, 30.28], [-3.04, 2.65, 28.43], [-2.52, -0.2, 28.43], [-1.76, 4.88, 28.43]], "relaxed_positions_A": [[-2.17, 1.26, 6.52], [-4.34, 2.51, 7.14], [-4.33, 0.0, 8.97], [-2.17, 1.25, 10.72], [-4.34, 2.5, 11.54], [-2.17, 1.25, 13.44], [-4.34, 2.5, 14.26], [-4.34, 0.0, 16.04], [-2.17, 1.25, 17.82], [-4.34, 2.5, 18.64], [-2.17, 1.25, 20.54], [-4.31, 2.49, 21.36], [-4.44, -0.08, 23.12], [-1.94, 1.24, 26.47], [-4.66, 2.68, 26.08], [-4.34, -2.5, 6.52], [-0.0, 2.51, 7.14], [-6.5, -3.75, 8.97], [-4.34, 5.01, 10.72], [0.0, 2.5, 11.54], [-4.34, -2.5, 13.44], [0.0, 2.5, 14.26], [0.0, 0.0, 16.04], [-4.34, -2.5, 17.82], [0.0, 2.5, 18.64], [-4.34, -2.5, 20.54], [-0.03, 2.49, 21.36], [-6.36, 3.71, 23.15], [-4.3, 5.01, 24.84], [-6.18, -1.0, 26.05], [-0.0, 5.01, 6.52], [-2.17, -1.25, 7.14], [-2.16, 3.76, 8.97], [-6.5, 1.25, 10.72], [-2.17, 6.26, 11.54], [0.0, 5.01, 13.44], [-2.17, 6.26, 14.26], [-2.17, 3.75, 16.04], [0.0, 5.01, 17.82], [-2.17, 6.26, 18.64], [0.0, 5.01, 20.54], [-2.16, -1.22, 21.36], [-2.16, 3.9, 23.14], [-6.47, 1.27, 24.76], [-2.12, 5.99, 26.03], [-6.3, -2.98, 39.54], [-5.78, 1.68, 39.54], [-5.01, -0.75, 39.54], [-3.63, 5.4, 37.69], [-0.9, 6.37, 37.69], [-4.92, 3.16, 37.69], [-6.3, -2.98, 35.83], [-5.78, 1.68, 35.83], [-5.01, -0.75, 35.83], [-3.63, 5.4, 33.98], [-0.9, 6.37, 33.98], [-4.92, 3.16, 33.98], [-6.28, -2.97, 32.12], [-5.8, 1.67, 32.1], [-5.02, -0.76, 32.13], [-3.65, 5.38, 30.15], [-0.93, 6.36, 30.25], [-4.93, 3.17, 30.26], [-6.39, -3.02, 28.41], [-5.76, 1.7, 28.46], [-5.03, -0.73, 28.44], [-3.05, 2.65, 39.54], [-2.53, -0.2, 39.54], [-1.76, 4.88, 39.54], [-0.38, 3.52, 37.69], [-4.16, 0.74, 37.69], [-1.67, 1.29, 37.69], [-3.05, 2.65, 35.83], [-2.53, -0.2, 35.83], [-1.76, 4.88, 35.83], [-0.38, 3.52, 33.98], [-4.16, 0.74, 33.98], [-1.67, 1.29, 33.98], [-3.05, 2.68, 32.13], [-2.55, -0.23, 32.12], [-1.77, 4.88, 32.13], [-0.4, 3.5, 30.19], [-4.16, 0.73, 30.29], [-1.68, 1.28, 30.33], [-3.02, 2.59, 28.47], [-2.57, -0.21, 28.42], [-1.75, 4.89, 28.43]], "largest_force_eV_per_A": 0.079}, "notes_on_the_results": {"warnings": ["The joined cell has rearranged, moving an atom of As in CaMg₂As₂ by 1.6 Å, and another search could end elsewhere."]}, "run_times": ["structure search with the learned potential PET-MAD and D3 (87 atoms): 91 s on 16 vCPUs (Intel Xeon).", "r²SCAN+rVV10 potentials and edges of a bulk crystal in our DFT code (5 atoms): 8 s on 16 vCPUs (AMD EPYC).", "HSE06 band edges of a bulk crystal in our DFT code (5 atoms): 8 s on 16 vCPUs (AMD EPYC).", "r²SCAN+rVV10 relaxation of a slab in our DFT code, 3 runs (42 to 87 atoms): 71 to 1,796 s each on 16 vCPUs (Intel Xeon).", "r²SCAN+rVV10 single point of a slab in our DFT code (87 atoms): 402 s on 60 vCPUs (Intel Xeon).", "r²SCAN+rVV10 single point of a slab in our DFT code, 2 runs (42 to 45 atoms): 101 to 110 s each on 16 vCPUs (AMD EPYC, Intel Xeon)."]}